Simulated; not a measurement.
{"series": "Pairs of Al on a site of Si with a defect on a site of Si in 4H-SiC, at the charge 0", "what_changes": "the partner", "about": "These values are gathered from the members' own records, and the series may have further members that aren't given here. A pair of members is compared in the methods that have both. The methods disagree on it if two put it in opposite orders, each by more than any stated margin, and it's otherwise too close to tell if one is within that margin. Signs are counted likewise. A percentage is null where the mean size is within the margin. Agreement between methods doesn't show that they're right.", "quantities": [{"quantity": "the relaxation volume, in Å³", "methods_and_checks": ["Plane-wave PAW DFT, from supercells' stresses, with each method on its own lattice. Against measurements, and as a share of their mean size, HSE06 missed the volumes of 12 dopants in Si, Ge, GaAs and diamond by 20% on average, the pressure shifts of 16 levels in Si, Ge, GaAs and InP by 19%, and the traceless dipoles of 6 defects in Si and diamond by 26%, with every clear sign right. Most of those levels' shifts are largely the band's own. No other host was checked, and so no oxide or nitride."], "members": [{"member": "Al on a site of Si", "HSE06": 7.2, "DD-r²SCAN": 7.2, "r²SCAN": 7.1}, {"member": "As on a site of Si", "HSE06": 5.4, "DD-r²SCAN": 5.4, "r²SCAN": 5.5}, {"member": "B on a site of Si", "HSE06": 0.0, "DD-r²SCAN": 0.0, "r²SCAN": -1.1}, {"member": "Be on a site of Si", "HSE06": 3.1, "DD-r²SCAN": 3.4, "r²SCAN": 2.5}, {"member": "C on a site of Si", "HSE06": -6.3, "DD-r²SCAN": -6.0, "r²SCAN": -6.3}, {"member": "Mg on a site of Si", "HSE06": 11.1, "DD-r²SCAN": 11.0, "r²SCAN": 10.9}, {"member": "P on a site of Si", "HSE06": 0.8, "DD-r²SCAN": 0.9, "r²SCAN": 0.9}, {"member": "Sc on a site of Si", "HSE06": 12.3, "DD-r²SCAN": 12.3, "r²SCAN": 12.6}, {"member": "vanadium on a site of Si", "HSE06": 5.3, "DD-r²SCAN": 5.4, "r²SCAN": 5.5}], "agreement": {"margin": 0.7, "all methods": {"on_each_member's_sign": {"agree": 8, "disagree": 0, "too_close_to_tell": 1}, "on_each_pair's_order": {"agree": 35, "disagree": 0, "too_close_to_tell": 1}}, "DD-r²SCAN against HSE06": {"on_each_member's_sign": {"agree": 8, "disagree": 0, "too_close_to_tell": 1}, "on_each_pair's_order": {"agree": 35, "disagree": 0, "too_close_to_tell": 1}, "mean_difference": 0.0778, "mean_absolute_difference_as_percent_of_the_mean_size": 1.7, "mean_absolute_difference_in_changes_between_members_as_percent_of_their_mean_size": 2.3}, "r²SCAN against HSE06": {"on_each_member's_sign": {"agree": 8, "disagree": 0, "too_close_to_tell": 1}, "on_each_pair's_order": {"agree": 35, "disagree": 0, "too_close_to_tell": 1}, "mean_difference": -0.144, "mean_absolute_difference_as_percent_of_the_mean_size": 5.2, "mean_absolute_difference_in_changes_between_members_as_percent_of_their_mean_size": 7.2}}}]}